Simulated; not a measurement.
{"material": "C2/m As₂Te₃(100) on Pm-3m SrTiO₃(100)", "family": "junctions of semiconductors and insulators", "design": {"substrate": "SrTiO3", "film": "As2Te3", "fit": 1}, "method": "One abrupt interface between two stoichiometric slabs in vacuum, at 0 K, with the film strained to the substrate. Indices are on the axes of each space group's standard setting. Each crystal was relaxed beforehand in r²SCAN+rVV10 in VASP. The learned potential PET-MAD ranked its faces and endings, and with D3 chose the arrangement, and but for magnetic metals and some other magnets set the film's thinning and inner displacements and each slab's far face, which DFT holds as they are. r²SCAN+rVV10 in our DFT code (PAW, 480 eV, dipole correction) relaxed up to 6 Å on each side of the interface, and the same atoms of each slab alone, for up to three pairs of endings. The values are those of the pair with the highest work of separation less the cost of its two cuts, which is the potential's less what the bare slabs gain in DFT. Band edges are those of the unstrained bulk crystals in HSE06, plus any spin–orbit shift from r²SCAN in VASP, lined up by the atoms' potentials in each slab's middle, and followed to the interface along any field there.", "check_against_measurements": {"summary": "The valence offsets were compared with published measurements on 103 pairs, whatever face was measured, and the conduction offsets on 40, many of them derived from measured gaps. They were 0.91 and 0.93 eV off (root mean square). Half of the valence offsets were within 0.38 eV, but 19 missed by over 1 eV, and the worst by 3.9 eV. Sorted afterwards, those with a face that is said to be made neutral by a partly filled plane, or with a warning of a field, did no better than predicting no change, and those with a gap of over 6 eV were about 1.2 eV off. The work and the dipole are unchecked. About a fifth of the library was added after this comparison: most of its magnets, ordered alloys and semimetals, every crystal of over 24 atoms, and those with Pr, Nd or a noble gas.", "properties": {"valence offset": {"bar": "missed, with a mean error in a change of 0.92 eV, against a bar of 0.35 and 1.76 for predicting no change", "least_change_taken_as_resolved": "0.95 eV"}, "conduction offset": {"bar": "missed, with a mean error in a change of 0.70 eV, against a bar of 0.35 and 1.42 for predicting no change", "least_change_taken_as_resolved": "0.95 eV"}}}, "known_limit": "Our DFT code often warns that a k-mesh, which is shifted off Γ, lacks the crystal's symmetry. For 107 bulk crystals with that warning, the HSE06 gaps were within 0.1 eV of VASP's. Its effect on the slabs is untested.", "warnings": ["Spin–orbit coupling may close or invert As₂Te₃'s gap, which these edges don't allow for, so they may be out by a few tenths of an eV.", "Nothing tests how far the two crystals would react in time, or whether this interface could be grown. Other faces, endings or oxygen contents can give very different values."], "substrate": {"formula": "SrTiO3", "space_group": "Pm-3m", "lattice_lengths_A": [3.902, 3.902, 3.902], "face": "(100)", "cells_in_the_ending": 1, "outer_planes_before_relaxing": "TiO₂, SrO at 2.0 Å", "on_the_relaxed_bare_face": "each element's outermost atom lies at a depth of 0.0 Å for O, 0.1 Å for Ti and 1.8 Å for Sr", "hse06_gap_eV": 3.34, "r2scan_rvv10_gap_without_spin_orbit_coupling_eV": 2.27, "spin_orbit_coupling_included": true, "bare_ionisation_energy_eV": 7.15, "bare_electron_affinity_eV": 3.82}, "film": {"formula": "As2Te3", "space_group": "C2/m", "lattice_lengths_A": [14.653, 4.022, 10.022], "face": "(100)", "cells_in_the_ending": 1, "outer_planes_before_relaxing": "Te, AsTe at 1.3 Å, AsTe at 2.6 Å", "on_the_relaxed_bare_face": "each element's outermost atom lies at a depth of 0.0 Å for Te and 1.2 Å for As", "note": "The lattice lengths are the unstrained crystal's, and the bare levels the strained film's.", "hse06_gap_eV": 0.67, "r2scan_rvv10_gap_without_spin_orbit_coupling_eV": 0.57, "spin_orbit_coupling_included": true, "bare_ionisation_energy_eV": 4.82, "bare_electron_affinity_eV": 4.15}, "fit": "2 cells of As₂Te₃(100) on 5 of SrTiO₃(100), with [010] along [010], in 76.1 Å² and 205 atoms; the film is strained by −2.7% and −3.0% in the plane and +2.5% along its normal", "values": {"valence_offset_eV": 1.85, "conduction_offset_eV": -0.82, "work_of_separation_J_per_m2": 0.29, "shortest_distance_across_A": 2.98, "interface_dipole_eV": -0.49, "alignment": "straddling (type I), with the lower conduction edge in As₂Te₃ and the higher valence edge in As₂Te₃"}, "standard_errors": {}, "definitions": {"valence_offset_eV": "The film's valence edge less the substrate's.", "conduction_offset_eV": "The film's conduction edge less the substrate's.", "work_of_separation_J_per_m2": "The energy to part the interface into two relaxed slabs, with the film still strained.", "shortest_distance_across_A": "The shortest distance between an atom of the substrate and one of the film.", "interface_dipole_eV": "How far joining raises the film's levels against the substrate's, from where a common vacuum level puts them."}, "search": ["the learned potential PET-MAD, with D3's dispersion, relaxed 32 placings of 2 pairs of endings, and has a work of separation of 0.31 J/m² for this one", "SrTiO₃ ends, before relaxing and in one cell of its face, in TiO₂, SrO at 2.0 Å", "As₂Te₃ ends, before relaxing and in one cell of its face, in Te, AsTe at 1.3 Å, AsTe at 2.6 Å"], "other_endings": ["in the same DFT with SrTiO₃ ending in SrO, TiO₂ at 2.0 Å, which ranks 0.04 J/m² behind: valence offset +0.43 eV, conduction offset −2.24 eV, dipole +0.65 eV and work of separation 0.26 J/m², with a bare ionisation energy of 4.60 eV for SrTiO₃ and Te–O nearest across (its joined cell's furthest atom, of Te, moved 0.30 Å; less sure, for a field in a slab)"], "bonding": "shortest distance across 2.98 Å (Te–O, the film's atom first); contacts within 1.17 times their covalent radii and 0.7 Å of both atoms' shortest: Te–Ti 2.6 per nm² at 2.99–3.04 Å", "structure": {"cell_A": [[3.902, 0.0, 0.0], [0.0, 19.51, 0.0], [0.0, 0.0, 64.0]], "symbols": "Sr O Ti O O Sr O Ti O O Sr O Ti O O Sr O Ti O O Sr O Ti O O Sr O Ti O O Sr O Ti O O Sr O Ti O O Sr O Ti O O Sr O Ti O O Sr O Ti O O Sr O Ti O O Sr O Ti O O Sr O Ti O O Sr O Ti O O Sr O Ti O O Sr O Ti O O Sr O Ti O O Sr O Ti O O Sr O Ti O O Sr O Ti O O Sr O Ti O O Sr O Ti O O Sr O Ti O O Sr O Ti O O Te As Te As Te Te As Te As Te Te As Te As Te Te As Te As Te Te As Te As Te Te As Te As Te Te As Te As Te Te As Te As Te Te As Te As Te Te As Te As Te Te As Te As Te Te As Te As Te Te As Te As Te Te As Te As Te Te As Te As Te Te As Te As Te", "substrate_atoms": 125, "positions_from_the_learned_potential_A": [[0.0, 0.0, 7.59], [1.95, 1.95, 7.38], [1.95, 1.95, 9.28], [3.9, 1.95, 9.33], [1.95, 19.51, 9.33], [0.0, 0.0, 11.34], [1.95, 1.95, 11.29], [1.95, 1.95, 13.23], [0.0, 1.95, 13.23], [1.95, 0.0, 13.23], [0.0, 0.0, 15.18], [1.95, 1.95, 15.18], [1.95, 1.95, 17.13], [0.0, 1.95, 17.13], [1.95, 0.0, 17.13], [0.0, 0.0, 19.08], [1.95, 1.95, 19.08], [1.92, 1.99, 21.02], [0.02, 1.93, 21.02], [1.97, 19.49, 21.06], [3.88, 0.04, 23.06], [1.98, 1.99, 22.97], [1.88, 2.04, 24.85], [0.05, 1.92, 24.89], [1.98, 19.44, 24.76], [0.0, 3.9, 7.59], [1.95, 5.85, 7.38], [1.95, 5.85, 9.28], [3.9, 5.85, 9.33], [1.95, 3.9, 9.33], [0.0, 3.9, 11.34], [1.95, 5.85, 11.29], [1.95, 5.85, 13.23], [0.0, 5.85, 13.23], [1.95, 3.9, 13.23], [0.0, 3.9, 15.18], [1.95, 5.85, 15.18], [1.95, 5.85, 17.13], [0.0, 5.85, 17.13], [1.95, 3.9, 17.13], [0.0, 3.9, 19.08], [1.95, 5.85, 19.08], [1.91, 5.88, 21.0], [0.02, 5.84, 21.04], [1.97, 3.9, 21.01], [3.88, 3.94, 23.08], [1.96, 5.84, 22.99], [1.89, 5.93, 24.83], [0.04, 5.83, 24.94], [1.99, 3.87, 24.95], [0.0, 7.81, 7.59], [1.95, 9.75, 7.38], [1.95, 9.76, 9.28], [3.9, 9.75, 9.33], [1.95, 7.8, 9.33], [0.0, 7.8, 11.34], [1.95, 9.75, 11.29], [1.95, 9.76, 13.23], [0.0, 9.76, 13.23], [1.95, 7.8, 13.23], [0.0, 7.8, 15.18], [1.95, 9.76, 15.18], [1.95, 9.76, 17.13], [0.0, 9.76, 17.13], [1.95, 7.8, 17.13], [0.0, 7.8, 19.08], [1.95, 9.76, 19.08], [1.92, 9.79, 21.01], [0.02, 9.74, 21.01], [1.97, 7.78, 21.01], [3.87, 7.83, 23.05], [1.98, 9.7, 22.95], [1.87, 9.82, 24.81], [0.05, 9.74, 24.86], [1.99, 7.78, 24.92], [0.0, 11.71, 7.59], [1.95, 13.65, 7.38], [1.95, 13.66, 9.28], [3.9, 13.65, 9.33], [1.95, 11.7, 9.33], [0.0, 11.71, 11.34], [1.95, 13.66, 11.29], [1.95, 13.66, 13.23], [0.0, 13.66, 13.23], [1.95, 11.71, 13.23], [0.0, 11.71, 15.18], [1.95, 13.66, 15.18], [1.95, 13.66, 17.13], [0.0, 13.66, 17.13], [1.95, 11.71, 17.13], [0.0, 11.71, 19.08], [1.95, 13.66, 19.08], [1.93, 13.7, 21.0], [0.01, 13.63, 21.03], [1.97, 11.69, 21.04], [3.87, 11.74, 23.05], [1.96, 13.7, 22.97], [1.89, 13.72, 24.81], [0.04, 13.61, 24.94], [1.98, 11.68, 24.81], [0.0, 15.61, 7.59], [1.95, 17.56, 7.38], [1.95, 17.56, 9.28], [3.9, 17.56, 9.33], [1.95, 15.61, 9.33], [0.0, 15.61, 11.34], [1.95, 17.56, 11.29], [1.95, 17.56, 13.23], [0.0, 17.56, 13.23], [1.95, 15.61, 13.23], [0.0, 15.61, 15.18], [1.95, 17.56, 15.18], [1.95, 17.56, 17.13], [0.0, 17.56, 17.13], [1.95, 15.61, 17.13], [0.0, 15.61, 19.08], [1.95, 17.56, 19.08], [1.92, 17.59, 21.0], [0.01, 17.54, 21.02], [1.97, 15.59, 20.98], [3.87, 15.63, 23.06], [1.96, 17.44, 22.96], [1.89, 17.59, 24.79], [0.04, 17.52, 24.94], [1.99, 15.56, 24.95], [2.12, 12.53, 56.62], [0.17, 11.1, 55.42], [0.16, 15.84, 55.14], [2.11, 14.12, 54.05], [2.12, 8.99, 53.65], [0.17, 12.24, 53.05], [0.17, 16.9, 52.62], [2.11, 15.19, 51.52], [2.12, 10.18, 51.31], [0.17, 8.8, 50.07], [0.17, 12.96, 49.05], [2.12, 11.57, 47.8], [2.12, 16.31, 47.61], [0.17, 14.62, 46.52], [0.17, 9.55, 46.18], [2.12, 12.77, 45.45], [2.12, 17.46, 45.11], [0.17, 15.78, 44.02], [0.17, 10.76, 43.83], [2.12, 9.37, 42.58], [2.12, 13.54, 41.56], [0.17, 12.15, 40.32], [0.17, 16.88, 40.13], [2.12, 15.2, 39.03], [2.12, 10.12, 38.7], [0.17, 13.35, 37.97], [0.17, 8.28, 37.62], [2.12, 16.36, 36.53], [2.12, 11.34, 36.35], [0.17, 9.95, 35.1], [0.17, 14.11, 34.08], [2.13, 12.68, 32.88], [2.12, 17.42, 32.56], [0.18, 15.71, 31.44], [0.18, 10.62, 31.17], [2.13, 13.84, 30.49], [2.13, 8.69, 30.19], [0.16, 16.82, 28.96], [0.2, 11.75, 28.78], [2.14, 10.2, 27.77], [2.12, 2.78, 56.62], [0.17, 1.34, 55.42], [0.16, 6.08, 55.14], [2.11, 4.36, 54.05], [2.12, 18.74, 53.65], [0.17, 2.49, 53.05], [0.17, 7.15, 52.62], [2.11, 5.44, 51.52], [2.12, 0.43, 51.31], [0.17, 18.55, 50.07], [0.17, 3.21, 49.05], [2.12, 1.82, 47.8], [2.12, 6.55, 47.61], [0.17, 4.87, 46.52], [0.17, 19.3, 46.18], [2.12, 3.02, 45.45], [2.12, 7.71, 45.11], [0.17, 6.02, 44.02], [0.17, 1.01, 43.83], [2.12, 19.13, 42.58], [2.12, 3.78, 41.56], [0.17, 2.39, 40.32], [0.17, 7.13, 40.13], [2.12, 5.44, 39.03], [2.12, 0.37, 38.7], [0.17, 3.59, 37.97], [0.17, 18.04, 37.62], [2.12, 6.6, 36.53], [2.12, 1.58, 36.35], [0.17, 0.19, 35.1], [0.17, 4.36, 34.08], [2.13, 2.89, 32.91], [2.12, 7.62, 32.75], [0.18, 5.96, 31.59], [0.17, 0.89, 31.16], [2.12, 4.13, 30.58], [2.12, 18.53, 30.11], [0.18, 7.02, 29.04], [0.17, 2.19, 28.86], [2.11, 0.82, 27.62]], "relaxed_positions_A": [[0.0, 0.0, 7.59], [1.95, 1.95, 7.38], [1.95, 1.95, 9.28], [3.9, 1.95, 9.33], [1.95, 19.51, 9.33], [0.0, 0.0, 11.34], [1.95, 1.95, 11.29], [1.95, 1.95, 13.23], [0.0, 1.95, 13.23], [1.95, 0.0, 13.23], [0.0, 0.0, 15.18], [1.95, 1.95, 15.18], [1.95, 1.95, 17.13], [0.0, 1.95, 17.13], [1.95, 0.0, 17.13], [0.0, 0.0, 19.08], [1.95, 1.95, 19.08], [1.92, 1.98, 21.03], [0.02, 1.94, 21.02], [1.97, 19.5, 21.05], [3.88, 0.04, 23.08], [1.98, 1.98, 22.98], [1.89, 2.04, 24.86], [0.05, 1.92, 24.9], [1.98, 19.44, 24.78], [0.0, 3.9, 7.59], [1.95, 5.85, 7.38], [1.95, 5.85, 9.28], [3.9, 5.85, 9.33], [1.95, 3.9, 9.33], [0.0, 3.9, 11.34], [1.95, 5.85, 11.29], [1.95, 5.85, 13.23], [0.0, 5.85, 13.23], [1.95, 3.9, 13.23], [0.0, 3.9, 15.18], [1.95, 5.85, 15.18], [1.95, 5.85, 17.13], [0.0, 5.85, 17.13], [1.95, 3.9, 17.13], [0.0, 3.9, 19.08], [1.95, 5.85, 19.08], [1.92, 5.88, 21.01], [0.01, 5.84, 21.03], [1.97, 3.9, 21.02], [3.88, 3.93, 23.08], [1.97, 5.84, 22.99], [1.89, 5.93, 24.83], [0.04, 5.83, 24.92], [1.99, 3.88, 24.94], [0.0, 7.81, 7.59], [1.95, 9.75, 7.38], [1.95, 9.76, 9.28], [3.9, 9.75, 9.33], [1.95, 7.8, 9.33], [0.0, 7.8, 11.34], [1.95, 9.75, 11.29], [1.95, 9.76, 13.23], [0.0, 9.76, 13.23], [1.95, 7.8, 13.23], [0.0, 7.8, 15.18], [1.95, 9.76, 15.18], [1.95, 9.76, 17.13], [0.0, 9.76, 17.13], [1.95, 7.8, 17.13], [0.0, 7.8, 19.08], [1.95, 9.76, 19.08], [1.92, 9.78, 21.01], [0.02, 9.75, 21.01], [1.97, 7.79, 21.01], [3.87, 7.83, 23.07], [1.98, 9.71, 22.96], [1.88, 9.82, 24.81], [0.05, 9.74, 24.88], [1.99, 7.78, 24.92], [0.0, 11.71, 7.59], [1.95, 13.65, 7.38], [1.95, 13.66, 9.28], [3.9, 13.65, 9.33], [1.95, 11.7, 9.33], [0.0, 11.71, 11.34], [1.95, 13.66, 11.29], [1.95, 13.66, 13.23], [0.0, 13.66, 13.23], [1.95, 11.71, 13.23], [0.0, 11.71, 15.18], [1.95, 13.66, 15.18], [1.95, 13.66, 17.13], [0.0, 13.66, 17.13], [1.95, 11.71, 17.13], [0.0, 11.71, 19.08], [1.95, 13.66, 19.08], [1.92, 13.69, 21.0], [0.01, 13.64, 21.02], [1.97, 11.7, 21.04], [3.88, 11.74, 23.06], [1.96, 13.69, 22.98], [1.89, 13.72, 24.82], [0.04, 13.62, 24.93], [1.98, 11.68, 24.82], [0.0, 15.61, 7.59], [1.95, 17.56, 7.38], [1.95, 17.56, 9.28], [3.9, 17.56, 9.33], [1.95, 15.61, 9.33], [0.0, 15.61, 11.34], [1.95, 17.56, 11.29], [1.95, 17.56, 13.23], [0.0, 17.56, 13.23], [1.95, 15.61, 13.23], [0.0, 15.61, 15.18], [1.95, 17.56, 15.18], [1.95, 17.56, 17.13], [0.0, 17.56, 17.13], [1.95, 15.61, 17.13], [0.0, 15.61, 19.08], [1.95, 17.56, 19.08], [1.92, 17.58, 21.01], [0.01, 17.55, 21.02], [1.97, 15.59, 20.99], [3.88, 15.63, 23.07], [1.96, 17.46, 22.97], [1.89, 17.59, 24.8], [0.04, 17.52, 24.93], [1.99, 15.56, 24.94], [2.12, 12.55, 56.62], [0.17, 11.12, 55.42], [0.16, 15.86, 55.14], [2.11, 14.14, 54.05], [2.12, 9.0, 53.65], [0.17, 12.26, 53.05], [0.17, 16.92, 52.62], [2.11, 15.21, 51.52], [2.12, 10.2, 51.31], [0.17, 8.82, 50.07], [0.17, 12.98, 49.05], [2.12, 11.59, 47.8], [2.12, 16.32, 47.61], [0.17, 14.64, 46.52], [0.17, 9.57, 46.18], [2.12, 12.79, 45.45], [2.12, 17.48, 45.11], [0.17, 15.8, 44.02], [0.17, 10.78, 43.83], [2.12, 9.39, 42.58], [2.12, 13.56, 41.56], [0.17, 12.16, 40.32], [0.17, 16.9, 40.13], [2.12, 15.22, 39.03], [2.12, 10.14, 38.7], [0.17, 13.37, 37.97], [0.17, 8.3, 37.63], [2.12, 16.37, 36.53], [2.12, 11.35, 36.35], [0.17, 9.97, 35.1], [0.17, 14.13, 34.08], [2.12, 12.69, 32.86], [2.12, 17.42, 32.58], [0.17, 15.7, 31.48], [0.18, 10.6, 31.19], [2.12, 13.85, 30.49], [2.13, 8.68, 30.25], [0.17, 16.84, 29.0], [0.19, 11.67, 28.78], [2.14, 10.12, 27.78], [2.12, 2.79, 56.62], [0.17, 1.36, 55.42], [0.16, 6.1, 55.14], [2.11, 4.38, 54.05], [2.12, 18.76, 53.65], [0.17, 2.5, 53.05], [0.17, 7.17, 52.62], [2.11, 5.45, 51.52], [2.12, 0.45, 51.31], [0.17, 18.57, 50.07], [0.17, 3.22, 49.05], [2.12, 1.83, 47.8], [2.12, 6.57, 47.61], [0.17, 4.88, 46.52], [0.17, 19.32, 46.18], [2.12, 3.04, 45.45], [2.12, 7.72, 45.11], [0.17, 6.04, 44.02], [0.17, 1.02, 43.83], [2.12, 19.15, 42.58], [2.12, 3.8, 41.56], [0.17, 2.41, 40.32], [0.17, 7.14, 40.13], [2.12, 5.46, 39.03], [2.12, 0.39, 38.7], [0.17, 3.61, 37.97], [0.17, 18.06, 37.63], [2.12, 6.62, 36.53], [2.12, 1.6, 36.35], [0.17, 0.21, 35.1], [0.17, 4.38, 34.08], [2.12, 2.91, 32.9], [2.13, 7.62, 32.78], [0.18, 5.95, 31.64], [0.17, 0.89, 31.18], [2.12, 4.15, 30.58], [2.11, 18.55, 30.13], [0.18, 7.04, 29.08], [0.17, 2.17, 28.89], [2.12, 0.8, 27.62]], "largest_force_eV_per_A": 0.066}, "run_times": ["structure search with the learned potential PET-MAD and D3 (205 atoms): 439 s on 16 vCPUs (AMD EPYC).", "r²SCAN+rVV10 potentials and edges of a bulk crystal in our DFT code, 2 runs (5 to 10 atoms): 4 to 6 s each on 16 vCPUs (AMD EPYC).", "HSE06 band edges of a bulk crystal in our DFT code, 2 runs (5 to 10 atoms): 5 to 19 s each on 16 vCPUs (AMD EPYC, Intel Xeon).", "r²SCAN+rVV10 relaxation of a slab in our DFT code, 5 runs (80 to 205 atoms): 75 to 1,908 s each on 16 vCPUs (AMD EPYC).", "r²SCAN+rVV10 single point of a slab in our DFT code, 5 runs (80 to 205 atoms): 48 to 1,306 s each on 16 vCPUs (AMD EPYC)."]}